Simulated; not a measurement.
{"formula": "V4Fe2N", "space_group": "Fd-3m", "property": "magnetocrystalline anisotropy and orbital moments", "method": {"name": "r²SCAN with spin–orbit coupling, by second variation with a local stand-in for r²SCAN's exchange–correlation kernel in the spins' response", "program": "dft", "known_error": "We haven't tested its orbital moments against measurements."}, "notes": ["Orbital moments are means over a site's atoms, within atomic spheres, in second variation, and positive where parallel to the atom's spin.", "The finest k-mesh has 125 points, with 177 empty bands and a smearing of 0.1 eV.", "The remaining notes are on the crystal's structure and ground state.", "r²SCAN can give a metal moments that are too large, or that the real one lacks, and can choose the wrong order."], "values": {"anisotropy_constant_MJ_per_m3": null, "spin_magnetisation_T": 0.62, "orbital_moments_μB": {"spins along a": {"V1": -0.011, "V2": -0.002, "Fe": 0.033}}}, "structure": {"origin_choice": 2, "cell": {"a": 10.869}, "sites": [["V", "16c", 0, 0, 0], ["V", "48f", 0.4423, 0.125, 0.125], ["Fe", "32e", 0.2081, 0.2081, 0.2081], ["N", "16d", 0.5, 0.5, 0.5]], "relaxed_in": "r²SCAN", "starting_structure": "a guess, made by putting other elements into another crystal's structure, and relaxing or resizing it with learned potentials"}, "ground_state": {"method": "r²SCAN", "program": "dft", "energy_above_hull_meV_per_atom": 55, "magnetic_order": "ferrimagnetic"}, "notes_on_the_results": {"notes": ["In the calculated order, spins are opposed in all of the Fe–V1 pairs at 2.35 Å and in none of the Fe–Fe pairs at 2.55 Å. An element's sites are numbered as they come in the structure. The real crystal's pattern can be another.", "Spin–orbit coupling is added to the collinear state by second variation. In r²SCAN the spin moments within atomic spheres are V1 −0.74, V2 0.21, Fe 2.28 μB.", "The crystal and its order are cubic, so to second order in the coupling no direction is favoured. The fourth-order constant that is left isn't calculated. In a metal it is usually some hundredths of a MJ/m³, but can be much more where an atom has a large orbital moment."]}, "run_times": {"this_property": ["r²SCAN single point with force-theorem magnetic anisotropy (28 atoms, 5×5×5 k-mesh, spin-polarised): 62 s on 16 vCPUs (Intel Xeon)."]}}